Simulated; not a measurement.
{"series": "Competing phases: a (hkl) superlattice of rutile TiO₂ and GeO₂, with 2 and 1 planes of cations in turn, stress-free", "what_changes": "the layers' plane", "about": "These values are gathered from the members' own records, and the series may have further members that aren't given here. A pair of members is compared in the methods that have both. The methods disagree on it if two put it in opposite orders, each by more than any stated margin, and it's otherwise too close to tell if one is within that margin. Signs are counted likewise. A percentage is null where the mean size is within the margin. Agreement between methods doesn't show that they're right.", "quantities": [{"quantity": "its energy over the compounds into which it could split, in meV per formula unit", "methods_and_checks": ["DFT in VASP at 0 K, in small ordered cells, from structures that the learned potential PET-MAD proposed. Each functional has its own relaxations, but for HSE06, which is on the r²SCAN+rVV10 structures. For such cells it has no check against measurements."], "members": [{"member": "(001)", "r²SCAN+rVV10": 73.0, "PBEsol": 69.9, "LDA": 76.8, "HSE06": 75.4}, {"member": "(100)", "r²SCAN+rVV10": 9.1, "PBEsol": -1.8, "LDA": 0.2, "HSE06": 12.9}, {"member": "(101)", "r²SCAN+rVV10": 67.3, "PBEsol": 60.8, "LDA": 67.8, "HSE06": 68.3}, {"member": "(110)", "r²SCAN+rVV10": 31.7, "PBEsol": 19.0, "LDA": 21.5, "HSE06": 32.5}], "agreement": {"margin": 1.5, "all methods": {"on_each_member's_sign": {"agree": 3, "disagree": 1}, "on_each_pair's_order": {"agree": 6, "disagree": 0}}, "PBEsol against r²SCAN+rVV10": {"on_each_member's_sign": {"agree": 3, "disagree": 1}, "on_each_pair's_order": {"agree": 6, "disagree": 0}, "mean_difference": -8.3, "mean_absolute_difference_as_percent_of_the_mean_size": 18.3, "mean_absolute_difference_in_changes_between_members_as_percent_of_their_mean_size": 14.6}, "LDA against r²SCAN+rVV10": {"on_each_member's_sign": {"agree": 3, "disagree": 0, "too_close_to_tell": 1}, "on_each_pair's_order": {"agree": 6, "disagree": 0}, "mean_difference": -3.7, "mean_absolute_difference_as_percent_of_the_mean_size": 12.9, "mean_absolute_difference_in_changes_between_members_as_percent_of_their_mean_size": 22.6}, "HSE06 against r²SCAN+rVV10": {"on_each_member's_sign": {"agree": 4, "disagree": 0}, "on_each_pair's_order": {"agree": 6, "disagree": 0}, "mean_difference": 2.0, "mean_absolute_difference_as_percent_of_the_mean_size": 4.4, "mean_absolute_difference_in_changes_between_members_as_percent_of_their_mean_size": 4.6}}}]}